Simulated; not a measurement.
{"material": "R-3m Bi₂GeTe₄(0001) on I4/mmm Bi₂O₂Se(103)", "family": "junctions of semiconductors and insulators", "design": {"substrate": "Bi2O2Se", "film": "Bi2GeTe4", "fit": 1}, "method": "One abrupt interface between two stoichiometric slabs in vacuum, at 0 K, with the film strained to the substrate. Indices are on the axes of each space group's standard setting. Each crystal was relaxed beforehand in r²SCAN+rVV10 in VASP. The learned potential PET-MAD ranked its faces and endings, and with D3 chose the arrangement, and but for magnetic metals and some other magnets set the film's thinning and inner displacements and each slab's far face, which DFT holds as they are. r²SCAN+rVV10 in our DFT code (PAW, 480 eV, dipole correction) relaxed up to 6 Å on each side of the interface, and the same atoms of each slab alone, for up to three pairs of endings. The values are those of the pair with the highest work of separation less the cost of its two cuts, which is the potential's less what the bare slabs gain in DFT. Band edges are those of the unstrained bulk crystals in HSE06, plus any spin–orbit shift, lined up by the atoms' potentials in each slab's middle, and followed to the interface along any field there. The spin–orbit shifts of Bi₂O₂Se and Bi₂GeTe₄ are HSE06's own, on that build. They're how far the whole zone's edges move, against the mean potential, when the coupling is turned on.", "check_against_measurements": {"summary": "The valence offsets were compared with published measurements on 103 pairs, whatever face was measured, and the conduction offsets on 40, many of them derived from measured gaps. They were 0.91 and 0.93 eV off (root mean square). Half of the valence offsets were within 0.38 eV, but 19 missed by over 1 eV, and the worst by 3.9 eV. Sorted afterwards, those with a face that is said to be made neutral by a partly filled plane, or with a warning of a field, did no better than predicting no change, and those with a gap of over 6 eV were about 1.2 eV off. The work and the dipole are unchecked. About a fifth of the library was added after this comparison: most of its magnets, ordered alloys and semimetals, every crystal of over 24 atoms, and those with Pr, Nd or a noble gas.", "properties": {"valence offset": {"bar": "missed, with a mean error in a change of 0.92 eV, against a bar of 0.35 and 1.76 for predicting no change", "least_change_taken_as_resolved": "0.95 eV"}, "conduction offset": {"bar": "missed, with a mean error in a change of 0.70 eV, against a bar of 0.35 and 1.42 for predicting no change", "least_change_taken_as_resolved": "0.95 eV"}}}, "known_limit": "Our DFT code often warns that a k-mesh, which is shifted off Γ, lacks the crystal's symmetry. For 107 bulk crystals with that warning, the HSE06 gaps were within 0.1 eV of VASP's. Its effect on the slabs is untested.", "warnings": ["Nothing tests how far the two crystals would react in time, or whether this interface could be grown. Other faces, endings or oxygen contents can give very different values."], "caution": "Some of these results are doubtful; see the notes after them.", "substrate": {"formula": "Bi2O2Se", "space_group": "I4/mmm", "lattice_lengths_A": [3.884, 3.884, 12.224], "face": "(103)", "cells_in_the_ending": 1, "outer_planes_before_relaxing": "O, BiSe at 0.6 Å, Bi at 0.9 Å, O at 1.4 Å", "on_the_relaxed_bare_face": "each element's outermost atom lies at a depth of 0.0 Å for O, 0.6 Å for Bi and 0.8 Å for Se", "hse06_gap_eV": 0.86, "r2scan_rvv10_gap_without_spin_orbit_coupling_eV": 0.85, "spin_orbit_coupling_included": true, "bare_ionisation_energy_eV": 5.48, "bare_electron_affinity_eV": 4.62}, "film": {"formula": "Bi2GeTe4", "space_group": "R-3m", "lattice_lengths_A": [4.333, 4.333, 42.277], "face": "(0001)", "cells_in_the_ending": 1, "outer_planes_before_relaxing": "Te, Bi at 1.7 Å", "on_the_relaxed_bare_face": "each element's outermost atom lies at a depth of 0.0 Å for Te, 1.7 Å for Bi and 5.5 Å for Ge", "note": "The lattice lengths are the unstrained crystal's, and the bare levels the strained film's.", "hse06_gap_eV": 0.11, "r2scan_rvv10_gap_without_spin_orbit_coupling_eV": 0.88, "spin_orbit_coupling_included": true, "bare_ionisation_energy_eV": 5.16, "bare_electron_affinity_eV": 5.05}, "fit": "6 cells of Bi₂GeTe₄(0001) on 3 of Bi₂O₂Se(103), with [2-1-10] along [3-1-1], in 98.4 Å² and 204 atoms; the film is strained by +2.5% and −1.6% in the plane and +0.2% along its normal", "values": {"valence_offset_eV": 0.31, "conduction_offset_eV": -0.44, "work_of_separation_J_per_m2": 0.37, "shortest_distance_across_A": 3.27, "interface_dipole_eV": -0.01, "alignment": "straddling (type I), with the lower conduction edge in Bi₂GeTe₄ and the higher valence edge in Bi₂GeTe₄"}, "standard_errors": {}, "definitions": {"valence_offset_eV": "The film's valence edge less the substrate's.", "conduction_offset_eV": "The film's conduction edge less the substrate's.", "work_of_separation_J_per_m2": "The energy to part the interface into two relaxed slabs, with the film still strained.", "shortest_distance_across_A": "The shortest distance between an atom of the substrate and one of the film.", "interface_dipole_eV": "How far joining raises the film's levels against the substrate's, from where a common vacuum level puts them."}, "search": ["the learned potential PET-MAD, with D3's dispersion, relaxed 32 placings, and has a work of separation of 0.37 J/m² for this one", "Bi₂O₂Se ends, before relaxing and in one cell of its face, in O, BiSe at 0.6 Å, Bi at 0.9 Å, O at 1.4 Å", "Bi₂GeTe₄ ends, before relaxing and in one cell of its face, in Te, Bi at 1.7 Å"], "other_endings": [], "bonding": "shortest distance across 3.27 Å (Te–O, the film's atom first); contacts within 1.17 times their covalent radii and 0.7 Å of both atoms' shortest: none", "structure": {"cell_A": [[1.942, 8.444, 0.0], [-11.653, 0.0, 0.0], [0.0, 0.0, 64.0]], "symbols": "O Bi Se Bi O O Bi Se Bi O O Bi Se Bi O O Bi Se Bi O O Bi Se Bi O O Bi Se Bi O O Bi Se Bi O O Bi Se Bi O O Bi Se Bi O O Bi Se Bi O O Bi Se Bi O O Bi Se Bi O O Bi Se Bi O O Bi Se Bi O O Bi Se Bi O O Bi Se Bi O O Bi Se Bi O O Bi Se Bi O O Bi Se Bi O O Bi Se Bi O O Bi Se Bi O O Bi Se Bi O O Bi Se Bi O O Bi Se Bi O Te Bi Te Ge Te Bi Te Te Bi Te Ge Te Bi Te Te Bi Te Ge Te Bi Te Te Bi Te Ge Te Bi Te Te Bi Te Ge Te Bi Te Te Bi Te Ge Te Bi Te Te Bi Te Ge Te Bi Te Te Bi Te Ge Te Bi Te Te Bi Te Ge Te Bi Te Te Bi Te Ge Te Bi Te Te Bi Te Ge Te Bi Te Te Bi Te Ge Te Bi Te", "substrate_atoms": 120, "positions_from_the_learned_potential_A": [[-5.86, 6.69, 7.77], [-5.85, 4.45, 8.3], [-7.78, 1.99, 8.56], [-7.85, 7.52, 8.6], [-7.79, 5.38, 9.1], [-5.84, 4.14, 10.49], [-5.83, 1.85, 10.89], [-5.8, 7.63, 11.12], [-7.78, 4.98, 11.44], [-7.78, 2.8, 11.91], [-5.83, 1.41, 13.28], [-7.77, 7.6, 13.81], [-5.83, 4.96, 13.98], [-7.77, 2.32, 14.15], [-7.77, 0.07, 14.68], [-7.77, 7.17, 16.09], [-7.77, 4.92, 16.62], [-5.83, 2.28, 16.79], [-5.83, 8.08, 16.96], [-5.83, 5.83, 17.49], [-7.77, 4.49, 18.9], [-7.77, 2.24, 19.43], [-7.77, 8.04, 19.6], [-5.83, 5.4, 19.77], [-5.83, 3.15, 20.3], [-7.77, 1.81, 21.71], [-5.83, 8.0, 22.25], [-7.77, 5.36, 22.41], [-5.83, 2.72, 22.58], [-5.83, 0.47, 23.12], [-5.81, 7.53, 24.48], [-5.78, 5.34, 24.97], [-7.83, 2.67, 25.26], [-5.8, 0.03, 25.48], [-7.74, 6.19, 25.88], [-5.77, 4.92, 27.29], [-5.61, 2.78, 27.8], [-5.85, 8.33, 27.82], [-7.71, 5.84, 28.1], [-7.72, 3.63, 28.62], [-1.97, 6.69, 7.77], [-1.97, 4.45, 8.3], [-3.9, 1.99, 8.56], [-3.96, 7.52, 8.6], [-3.9, 5.38, 9.1], [-1.95, 4.14, 10.49], [-1.95, 1.85, 10.89], [-1.92, 7.63, 11.12], [-3.9, 4.98, 11.44], [-3.89, 2.8, 11.91], [-1.94, 1.41, 13.28], [-3.88, 7.6, 13.81], [-1.94, 4.96, 13.98], [-3.88, 2.32, 14.15], [-3.88, 0.07, 14.68], [-3.88, 7.17, 16.09], [-3.88, 4.92, 16.62], [-1.94, 2.28, 16.79], [-1.94, 8.08, 16.96], [-1.94, 5.83, 17.49], [-3.88, 4.49, 18.9], [-3.88, 2.24, 19.43], [-3.88, 8.04, 19.6], [-1.94, 5.4, 19.77], [-1.94, 3.15, 20.3], [-3.88, 1.81, 21.71], [-1.94, 8.0, 22.25], [-3.88, 5.36, 22.41], [-1.94, 2.72, 22.58], [-1.94, 0.47, 23.12], [-1.94, 7.53, 24.48], [-1.9, 5.35, 24.97], [-3.97, 2.67, 25.29], [-1.89, 0.03, 25.48], [-3.86, 6.19, 25.91], [-1.89, 4.95, 27.28], [-1.74, 2.78, 27.79], [-1.96, 8.29, 27.87], [-3.8, 5.87, 28.12], [-3.76, 3.61, 28.62], [-9.74, 6.69, 7.77], [-9.73, 4.45, 8.3], [-0.01, 1.99, 8.56], [-0.08, 7.52, 8.6], [-0.02, 5.38, 9.1], [-9.72, 4.14, 10.49], [-9.72, 1.85, 10.89], [-9.69, 7.63, 11.12], [-0.01, 4.98, 11.44], [-0.01, 2.8, 11.91], [-9.71, 1.41, 13.28], [-0.0, 7.6, 13.81], [-9.71, 4.96, 13.98], [-0.0, 2.32, 14.15], [-0.0, 0.07, 14.68], [-0.0, 7.17, 16.09], [-0.0, 4.92, 16.62], [-9.71, 2.28, 16.79], [-9.71, 8.08, 16.96], [-9.71, 5.83, 17.49], [-0.0, 4.49, 18.9], [-0.0, 2.24, 19.43], [-0.0, 8.04, 19.6], [-9.71, 5.4, 19.77], [-9.71, 3.15, 20.3], [-0.0, 1.81, 21.71], [-9.71, 8.0, 22.25], [0.0, 5.36, 22.41], [-9.71, 2.72, 22.58], [-9.71, 0.47, 23.12], [-9.72, 7.53, 24.48], [-9.67, 5.34, 24.97], [-0.07, 2.68, 25.24], [-9.67, 0.04, 25.5], [0.02, 6.2, 25.9], [-9.67, 4.94, 27.29], [-9.54, 2.78, 27.83], [-9.71, 8.33, 27.84], [0.06, 5.89, 28.12], [0.06, 3.64, 28.63], [-0.78, 2.72, 56.23], [-5.74, 3.7, 54.5], [-3.26, 3.27, 52.4], [-0.79, 2.84, 50.77], [-5.75, 3.79, 49.12], [-3.27, 3.33, 47.03], [-0.79, 2.89, 45.3], [-2.51, 0.9, 42.13], [-3.27, 3.28, 40.39], [-0.78, 2.82, 38.3], [-1.54, 5.18, 36.66], [-3.25, 3.36, 35.01], [-0.82, 2.87, 32.89], [-1.59, 5.32, 31.24], [-4.99, 1.31, 56.23], [-9.95, 2.29, 54.5], [-7.47, 1.86, 52.4], [-5.0, 1.43, 50.77], [-9.96, 2.38, 49.12], [-7.48, 1.93, 47.03], [-5.0, 1.49, 45.3], [-4.77, 7.94, 42.13], [-7.48, 1.87, 40.39], [-4.99, 1.41, 38.3], [-5.75, 3.78, 36.66], [-7.46, 1.91, 35.0], [-4.95, 1.51, 32.91], [-5.75, 3.95, 31.26], [-7.25, 8.35, 56.23], [-2.51, 0.88, 54.5], [-0.03, 0.45, 52.4], [-9.21, 0.02, 50.77], [-2.51, 0.98, 49.12], [-0.03, 0.52, 47.03], [-9.2, 0.08, 45.3], [-8.98, 6.53, 42.13], [-0.03, 0.46, 40.39], [-9.2, 0.0, 38.3], [-9.96, 2.37, 36.66], [-0.02, 0.53, 35.0], [-9.14, 0.11, 32.93], [-9.94, 2.45, 31.23], [0.19, 6.94, 56.23], [-4.77, 7.92, 54.5], [-2.29, 7.49, 52.4], [0.18, 7.06, 50.77], [-4.78, 8.01, 49.12], [-2.3, 7.56, 47.03], [0.18, 7.12, 45.3], [-1.54, 5.12, 42.13], [-2.3, 7.5, 40.39], [0.19, 7.04, 38.3], [-2.52, 0.96, 36.66], [-2.28, 7.6, 35.03], [0.15, 7.16, 32.95], [-2.5, 1.09, 31.11], [-4.01, 5.54, 56.23], [-8.98, 6.51, 54.5], [-6.5, 6.08, 52.4], [-4.03, 5.65, 50.77], [-8.99, 6.61, 49.12], [-6.51, 6.15, 47.03], [-4.02, 5.71, 45.3], [-5.75, 3.72, 42.13], [-6.51, 6.09, 40.39], [-4.02, 5.63, 38.3], [-4.78, 8.0, 36.66], [-6.51, 6.15, 35.04], [-4.04, 5.79, 32.98], [-4.75, 8.14, 31.16], [-8.22, 4.13, 56.23], [-1.54, 5.11, 54.5], [0.94, 4.67, 52.4], [-8.24, 4.25, 50.77], [-1.54, 5.2, 49.12], [0.94, 4.74, 47.03], [-8.23, 4.3, 45.3], [-9.95, 2.31, 42.13], [0.94, 4.69, 40.39], [-8.23, 4.23, 38.3], [-8.99, 6.59, 36.66], [0.92, 4.78, 35.02], [-8.25, 4.33, 32.93], [-9.02, 6.69, 31.23]], "relaxed_positions_A": [[-5.86, 6.69, 7.77], [-5.85, 4.45, 8.3], [-7.78, 1.99, 8.56], [-7.85, 7.52, 8.6], [-7.79, 5.38, 9.1], [-5.84, 4.14, 10.49], [-5.83, 1.85, 10.89], [-5.8, 7.63, 11.12], [-7.78, 4.98, 11.44], [-7.78, 2.8, 11.91], [-5.83, 1.41, 13.28], [-7.77, 7.6, 13.81], [-5.83, 4.96, 13.98], [-7.77, 2.32, 14.15], [-7.77, 0.07, 14.68], [-7.77, 7.17, 16.09], [-7.77, 4.92, 16.62], [-5.83, 2.28, 16.79], [-5.83, 8.08, 16.96], [-5.83, 5.83, 17.49], [-7.77, 4.49, 18.9], [-7.77, 2.24, 19.43], [-7.77, 8.04, 19.6], [-5.83, 5.4, 19.77], [-5.83, 3.15, 20.3], [-7.77, 1.81, 21.71], [-5.83, 8.0, 22.25], [-7.77, 5.36, 22.41], [-5.83, 2.72, 22.58], [-5.83, 0.47, 23.12], [-5.81, 7.53, 24.49], [-5.78, 5.34, 24.98], [-7.83, 2.67, 25.28], [-5.81, 0.03, 25.46], [-7.74, 6.18, 25.89], [-5.77, 4.91, 27.29], [-5.6, 2.79, 27.81], [-5.84, 8.3, 27.82], [-7.71, 5.85, 28.1], [-7.73, 3.62, 28.65], [-1.97, 6.69, 7.77], [-1.97, 4.45, 8.3], [-3.9, 1.99, 8.56], [-3.96, 7.52, 8.6], [-3.9, 5.38, 9.1], [-1.95, 4.14, 10.49], [-1.95, 1.85, 10.89], [-1.92, 7.63, 11.12], [-3.9, 4.98, 11.44], [-3.89, 2.8, 11.91], [-1.94, 1.41, 13.28], [-3.88, 7.6, 13.81], [-1.94, 4.96, 13.98], [-3.88, 2.32, 14.15], [-3.88, 0.07, 14.68], [-3.88, 7.17, 16.09], [-3.88, 4.92, 16.62], [-1.94, 2.28, 16.79], [-1.94, 8.08, 16.96], [-1.94, 5.83, 17.49], [-3.88, 4.49, 18.9], [-3.88, 2.24, 19.43], [-3.88, 8.04, 19.6], [-1.94, 5.4, 19.77], [-1.94, 3.15, 20.3], [-3.88, 1.81, 21.71], [-1.94, 8.0, 22.25], [-3.88, 5.36, 22.41], [-1.94, 2.72, 22.58], [-1.94, 0.47, 23.12], [-1.93, 7.53, 24.49], [-1.9, 5.36, 24.98], [-3.97, 2.67, 25.32], [-1.89, 0.03, 25.46], [-3.86, 6.19, 25.92], [-1.89, 4.95, 27.29], [-1.74, 2.8, 27.81], [-1.95, 8.25, 27.9], [-3.8, 5.89, 28.12], [-3.77, 3.6, 28.66], [-9.74, 6.69, 7.77], [-9.73, 4.45, 8.3], [-0.01, 1.99, 8.56], [-0.08, 7.52, 8.6], [-0.02, 5.38, 9.1], [-9.72, 4.14, 10.49], [-9.72, 1.85, 10.89], [-9.69, 7.63, 11.12], [-0.01, 4.98, 11.44], [-0.01, 2.8, 11.91], [-9.71, 1.41, 13.28], [0.0, 7.6, 13.81], [-9.71, 4.96, 13.98], [0.0, 2.32, 14.15], [0.0, 0.07, 14.68], [0.0, 7.17, 16.09], [0.0, 4.92, 16.62], [-9.71, 2.28, 16.79], [-9.71, 8.08, 16.96], [-9.71, 5.83, 17.49], [0.0, 4.49, 18.9], [0.0, 2.24, 19.43], [0.0, 8.04, 19.6], [-9.71, 5.4, 19.77], [-9.71, 3.15, 20.3], [0.0, 1.81, 21.71], [-9.71, 8.0, 22.25], [0.0, 5.36, 22.41], [-9.71, 2.72, 22.58], [-9.71, 0.47, 23.12], [-9.72, 7.53, 24.49], [-9.67, 5.35, 24.97], [-0.08, 2.67, 25.27], [-9.67, 0.03, 25.48], [0.02, 6.2, 25.91], [-9.67, 4.94, 27.28], [-9.53, 2.79, 27.8], [-9.7, 8.3, 27.85], [0.07, 5.91, 28.12], [0.07, 3.64, 28.66], [-0.77, 2.73, 56.26], [-5.74, 3.71, 54.53], [-3.26, 3.28, 52.43], [-0.79, 2.85, 50.8], [-5.75, 3.8, 49.15], [-3.26, 3.35, 47.06], [-0.78, 2.9, 45.32], [-2.5, 0.91, 42.15], [-3.26, 3.29, 40.42], [-0.78, 2.83, 38.33], [-1.54, 5.19, 36.68], [-3.26, 3.36, 35.04], [-0.82, 2.87, 32.92], [-1.6, 5.31, 31.25], [-4.98, 1.32, 56.26], [-9.95, 2.3, 54.53], [-7.47, 1.87, 52.43], [-4.99, 1.44, 50.8], [-9.95, 2.39, 49.15], [-7.47, 1.94, 47.06], [-4.99, 1.5, 45.32], [-4.77, 7.95, 42.15], [-7.47, 1.88, 40.42], [-4.99, 1.42, 38.33], [-5.75, 3.79, 36.68], [-7.48, 1.92, 35.03], [-4.95, 1.52, 32.92], [-5.77, 3.96, 31.26], [-7.25, 8.36, 56.26], [-2.5, 0.89, 54.53], [-0.02, 0.46, 52.43], [-9.2, 0.03, 50.8], [-2.51, 0.99, 49.15], [-0.03, 0.53, 47.06], [-9.2, 0.09, 45.32], [-8.98, 6.54, 42.15], [-0.03, 0.48, 40.42], [-9.19, 0.02, 38.33], [-9.96, 2.38, 36.68], [-0.03, 0.54, 35.02], [-9.14, 0.12, 32.96], [-9.96, 2.45, 31.24], [0.2, 6.95, 56.26], [-4.77, 7.93, 54.53], [-2.29, 7.5, 52.43], [0.19, 7.07, 50.8], [-4.78, 8.02, 49.15], [-2.29, 7.57, 47.06], [0.19, 7.13, 45.32], [-1.53, 5.13, 42.15], [-2.29, 7.51, 40.42], [0.19, 7.05, 38.33], [-2.51, 0.97, 36.68], [-2.29, 7.6, 35.04], [0.16, 7.15, 32.97], [-2.51, 1.07, 31.14], [-4.01, 5.55, 56.26], [-8.98, 6.52, 54.53], [-6.5, 6.09, 52.43], [-4.02, 5.66, 50.8], [-8.98, 6.62, 49.15], [-6.5, 6.16, 47.06], [-4.02, 5.72, 45.32], [-5.74, 3.73, 42.15], [-6.5, 6.1, 40.42], [-4.01, 5.65, 38.33], [-4.78, 8.01, 36.68], [-6.52, 6.15, 35.06], [-4.04, 5.79, 32.99], [-4.76, 8.14, 31.18], [-8.22, 4.14, 56.26], [-1.53, 5.12, 54.53], [0.95, 4.68, 52.43], [-8.23, 4.26, 50.8], [-1.54, 5.21, 49.15], [0.94, 4.75, 47.06], [-8.23, 4.31, 45.32], [-9.95, 2.32, 42.15], [0.94, 4.7, 40.42], [-8.22, 4.24, 38.33], [-8.99, 6.6, 36.68], [0.92, 4.78, 35.04], [-8.25, 4.33, 32.96], [-9.02, 6.69, 31.24]], "largest_force_eV_per_A": 0.062}, "notes_on_the_results": {"warnings": ["Spin–orbit coupling may close or invert Bi₂GeTe₄'s gap, so its edges may be out by a few tenths of an eV.", "The comparison with measurements had no search of the whole zone, and took every spin–orbit shift from r²SCAN, so it doesn't test how the edges of Bi₂O₂Se and Bi₂GeTe₄ are found here."]}, "run_times": ["structure search with the learned potential PET-MAD and D3 (204 atoms): 626 s on 16 vCPUs (AMD EPYC).", "r²SCAN+rVV10 potentials and edges of a bulk crystal in our DFT code, 2 runs (5 to 7 atoms): 5 to 7 s each on 16 vCPUs (AMD EPYC).", "HSE06 band edges of a bulk crystal in our DFT code, 2 runs (5 to 7 atoms): 6 to 14 s each on 16 vCPUs (AMD EPYC).", "r²SCAN+rVV10 relaxation of a slab in our DFT code, 3 runs (84 to 204 atoms): 101 to 948 s each on 16 vCPUs (AMD EPYC, Intel Xeon).", "r²SCAN+rVV10 single point of a slab in our DFT code (204 atoms): 402 s on 60 vCPUs (Intel Xeon).", "r²SCAN+rVV10 single point of a slab in our DFT code, 2 runs (84 to 120 atoms): 138 to 213 s each on 16 vCPUs (Intel Xeon).", "HSE06 band edges of Bi₂O₂Se, at listed points and over the zone, in our DFT code (5 atoms): 14 s on 16 vCPUs (AMD EPYC).", "HSE06 band edges of Bi₂O₂Se over the zone, without and with spin–orbit coupling, each started from r²SCAN, in our DFT code (5 atoms): 34 s on 16 vCPUs (Intel Xeon).", "HSE06 band edges of Bi₂GeTe₄, at listed points and over the zone, in our DFT code (7 atoms): 21 s on 16 vCPUs (Intel Xeon).", "HSE06 band edges of Bi₂GeTe₄ over the zone, without and with spin–orbit coupling, each started from r²SCAN, in our DFT code (7 atoms): 93 s on 16 vCPUs (Intel Xeon)."]}